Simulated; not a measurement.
{"series": "Diffusion of S along grain boundaries of Ir (fcc)", "what_changes": "the boundary", "about": "These values are gathered from the members' own records, and the series may have further members that aren't given here. A pair of members is compared in the methods that have both. The methods disagree on it if two put it in opposite orders, each by more than any stated margin, and it's otherwise too close to tell if one is within that margin. Signs are counted likewise. A percentage is null where the mean size is within the margin. Agreement between methods doesn't show that they're right.", "quantities": [{"quantity": "activation energy in the easiest direction, in eV", "methods_and_checks": ["r²SCAN forms and saddles in the DFT code, from a learned potential's search, with the other methods as single points on those structures, scaled to their own lattices. They're at 0 K, with one defect in a small periodic cell. Each activation energy counts from the lowest state in its own cell, so a boundary that binds the mover can have a higher one than the crystal and still carry more. H, B, C, N and O were made to travel only as interstitials. This sort missed its lab check, of activation energies in metals. Differences between guests in one metal were off by 0.41 eV, or 148% of their measured size. Differences between metals' self-diffusion were off by 0.50 eV, or 54% of their measured size. Most guests' measurements are of the triple product, which includes segregation, and were compared with the route's top over the guest in the perfect crystal. The median of three of our higher-energy boundaries stood for a polycrystal. Each was taken in its easiest direction, though a real polycrystal needs the harder ones too."], "members": [{"member": "Σ3 (111)[1-10] symmetric tilt boundary", "note": "For S as an interstitial, or on a site beside an interstitial Ir atom, at the boundary: it probably lies lower just beyond the searched zone, so it may not stay at the boundary.", "r²SCAN": 2.59, "PBEsol": 3.06, "RPBE": 2.54}, {"member": "Σ11 (113)[1-10] symmetric tilt boundary", "r²SCAN": 2.38, "PBEsol": 2.77, "RPBE": 2.22}, {"member": "Σ3 (112)[1-10] symmetric tilt boundary", "r²SCAN": 1.22, "PBEsol": 1.21, "RPBE": 1.17}, {"member": "Σ9 (221)[1-10] symmetric tilt boundary", "r²SCAN": 0.95, "PBEsol": 0.85, "RPBE": 0.88}, {"member": "Σ5 (001) twist boundary", "r²SCAN": 2.2, "PBEsol": 2.49, "RPBE": 2.04}, {"member": "Σ7 (321)[-111] symmetric tilt boundary", "r²SCAN": 2.25, "PBEsol": 2.26, "RPBE": 2.07}, {"member": "Σ9 (114)[1-10] symmetric tilt boundary", "r²SCAN": 0.96, "PBEsol": 0.94, "RPBE": 0.87}, {"member": "Σ5 (210)[001] symmetric tilt boundary", "r²SCAN": 1.67, "PBEsol": 1.64, "RPBE": 1.56}, {"member": "Σ5 (310)[001] symmetric tilt boundary", "r²SCAN": 1.3, "PBEsol": 1.43, "RPBE": 1.2}], "agreement": {"margin": 0.05, "all methods": {"on_each_member's_sign": {"agree": 9, "disagree": 0}, "on_each_pair's_order": {"agree": 33, "disagree": 0, "too_close_to_tell": 3}}, "PBEsol against r²SCAN": {"on_each_member's_sign": {"agree": 9, "disagree": 0}, "on_each_pair's_order": {"agree": 34, "disagree": 0, "too_close_to_tell": 2}, "mean_difference": 0.126, "mean_absolute_difference_as_percent_of_the_mean_size": 9.3, "mean_absolute_difference_in_changes_between_members_as_percent_of_their_mean_size": 31.2}, "RPBE against r²SCAN": {"on_each_member's_sign": {"agree": 9, "disagree": 0}, "on_each_pair's_order": {"agree": 33, "disagree": 0, "too_close_to_tell": 3}, "mean_difference": -0.108, "mean_absolute_difference_as_percent_of_the_mean_size": 6.2, "mean_absolute_difference_in_changes_between_members_as_percent_of_their_mean_size": 7.6}}}, {"quantity": "segregation energy of the lowest state, in eV (negative where it's bound)", "methods_and_checks": ["r²SCAN forms and saddles in the DFT code, from a learned potential's search, with the other methods as single points on those structures, scaled to their own lattices. They're at 0 K, with one defect in a small periodic cell. Each activation energy counts from the lowest state in its own cell, so a boundary that binds the mover can have a higher one than the crystal and still carry more. H, B, C, N and O were made to travel only as interstitials. This sort missed its lab check, of activation energies in metals. Differences between guests in one metal were off by 0.41 eV, or 148% of their measured size. Differences between metals' self-diffusion were off by 0.50 eV, or 54% of their measured size. Most guests' measurements are of the triple product, which includes segregation, and were compared with the route's top over the guest in the perfect crystal. The median of three of our higher-energy boundaries stood for a polycrystal. Each was taken in its easiest direction, though a real polycrystal needs the harder ones too."], "members": [{"member": "Σ3 (111)[1-10] symmetric tilt boundary", "note": "For S as an interstitial, or on a site beside an interstitial Ir atom, at the boundary: it probably lies lower just beyond the searched zone, so it may not stay at the boundary.", "r²SCAN": -0.21, "PBEsol": -0.21, "RPBE": -0.19}, {"member": "Σ11 (113)[1-10] symmetric tilt boundary", "r²SCAN": -0.9, "PBEsol": -0.88, "RPBE": -0.8}, {"member": "Σ3 (112)[1-10] symmetric tilt boundary", "r²SCAN": -1.16, "PBEsol": -1.12, "RPBE": -1.05}, {"member": "Σ9 (221)[1-10] symmetric tilt boundary", "r²SCAN": -1.55, "PBEsol": -1.48, "RPBE": -1.37}, {"member": "Σ5 (001) twist boundary", "r²SCAN": -1.74, "PBEsol": -1.63, "RPBE": -1.54}, {"member": "Σ7 (321)[-111] symmetric tilt boundary", "r²SCAN": -2.03, "PBEsol": -2.03, "RPBE": -1.82}, {"member": "Σ9 (114)[1-10] symmetric tilt boundary", "r²SCAN": -1.75, "PBEsol": -1.78, "RPBE": -1.56}, {"member": "Σ5 (210)[001] symmetric tilt boundary", "r²SCAN": -1.98, "PBEsol": -1.89, "RPBE": -1.78}, {"member": "Σ5 (310)[001] symmetric tilt boundary", "r²SCAN": -2.05, "PBEsol": -2.04, "RPBE": -1.8}], "agreement": {"margin": 0.05, "all methods": {"on_each_member's_sign": {"agree": 9, "disagree": 0}, "on_each_pair's_order": {"agree": 32, "disagree": 0, "too_close_to_tell": 4}}, "PBEsol against r²SCAN": {"on_each_member's_sign": {"agree": 9, "disagree": 0}, "on_each_pair's_order": {"agree": 33, "disagree": 0, "too_close_to_tell": 3}, "mean_difference": 0.0344, "mean_absolute_difference_as_percent_of_the_mean_size": 2.8, "mean_absolute_difference_in_changes_between_members_as_percent_of_their_mean_size": 7.9}, "RPBE against r²SCAN": {"on_each_member's_sign": {"agree": 9, "disagree": 0}, "on_each_pair's_order": {"agree": 32, "disagree": 0, "too_close_to_tell": 4}, "mean_difference": 0.162, "mean_absolute_difference_as_percent_of_the_mean_size": 10.9, "mean_absolute_difference_in_changes_between_members_as_percent_of_their_mean_size": 11.5}}}, {"quantity": "activation energy in the easiest direction less the perfect crystal's, in eV", "methods_and_checks": ["r²SCAN forms and saddles in the DFT code, from a learned potential's search, with the other methods as single points on those structures, scaled to their own lattices. They're at 0 K, with one defect in a small periodic cell. Each activation energy counts from the lowest state in its own cell, so a boundary that binds the mover can have a higher one than the crystal and still carry more. H, B, C, N and O were made to travel only as interstitials. This sort missed its lab check, of activation energies in metals. Differences between guests in one metal were off by 0.41 eV, or 148% of their measured size. Differences between metals' self-diffusion were off by 0.50 eV, or 54% of their measured size. Most guests' measurements are of the triple product, which includes segregation, and were compared with the route's top over the guest in the perfect crystal. The median of three of our higher-energy boundaries stood for a polycrystal. Each was taken in its easiest direction, though a real polycrystal needs the harder ones too."], "members": [{"member": "Σ3 (111)[1-10] symmetric tilt boundary", "note": "For S as an interstitial, or on a site beside an interstitial Ir atom, at the boundary: it probably lies lower just beyond the searched zone, so it may not stay at the boundary.", "r²SCAN": -0.12, "PBEsol": 0.04, "RPBE": -0.09}, {"member": "Σ11 (113)[1-10] symmetric tilt boundary", "r²SCAN": -0.33, "PBEsol": -0.25, "RPBE": -0.4}, {"member": "Σ3 (112)[1-10] symmetric tilt boundary", "r²SCAN": -1.49, "PBEsol": -1.81, "RPBE": -1.46}, {"member": "Σ9 (221)[1-10] symmetric tilt boundary", "r²SCAN": -1.76, "PBEsol": -2.17, "RPBE": -1.75}, {"member": "Σ5 (001) twist boundary", "r²SCAN": -0.51, "PBEsol": -0.53, "RPBE": -0.58}, {"member": "Σ7 (321)[-111] symmetric tilt boundary", "r²SCAN": -0.46, "PBEsol": -0.76, "RPBE": -0.55}, {"member": "Σ9 (114)[1-10] symmetric tilt boundary", "r²SCAN": -1.76, "PBEsol": -2.08, "RPBE": -1.75}, {"member": "Σ5 (210)[001] symmetric tilt boundary", "r²SCAN": -1.05, "PBEsol": -1.38, "RPBE": -1.06}, {"member": "Σ5 (310)[001] symmetric tilt boundary", "r²SCAN": -1.42, "PBEsol": -1.59, "RPBE": -1.42}], "agreement": {"margin": 0.05, "all methods": {"on_each_member's_sign": {"agree": 8, "disagree": 0, "too_close_to_tell": 1}, "on_each_pair's_order": {"agree": 33, "disagree": 0, "too_close_to_tell": 3}}, "PBEsol against r²SCAN": {"on_each_member's_sign": {"agree": 8, "disagree": 0, "too_close_to_tell": 1}, "on_each_pair's_order": {"agree": 34, "disagree": 0, "too_close_to_tell": 2}, "mean_difference": -0.181, "mean_absolute_difference_as_percent_of_the_mean_size": 23.7, "mean_absolute_difference_in_changes_between_members_as_percent_of_their_mean_size": 30.8}, "RPBE against r²SCAN": {"on_each_member's_sign": {"agree": 9, "disagree": 0}, "on_each_pair's_order": {"agree": 33, "disagree": 0, "too_close_to_tell": 3}, "mean_difference": -0.0178, "mean_absolute_difference_as_percent_of_the_mean_size": 3.6, "mean_absolute_difference_in_changes_between_members_as_percent_of_their_mean_size": 6.9}}}, {"quantity": "activation energy of that mover's dilute flux in the easiest direction less the perfect crystal's, in eV (with the segregation energy counted)", "methods_and_checks": ["r²SCAN forms and saddles in the DFT code, from a learned potential's search, with the other methods as single points on those structures, scaled to their own lattices. They're at 0 K, with one defect in a small periodic cell. Each activation energy counts from the lowest state in its own cell, so a boundary that binds the mover can have a higher one than the crystal and still carry more. H, B, C, N and O were made to travel only as interstitials. This sort missed its lab check, of activation energies in metals. Differences between guests in one metal were off by 0.41 eV, or 148% of their measured size. Differences between metals' self-diffusion were off by 0.50 eV, or 54% of their measured size. Most guests' measurements are of the triple product, which includes segregation, and were compared with the route's top over the guest in the perfect crystal. The median of three of our higher-energy boundaries stood for a polycrystal. Each was taken in its easiest direction, though a real polycrystal needs the harder ones too."], "members": [{"member": "Σ3 (111)[1-10] symmetric tilt boundary", "note": "For S as an interstitial, or on a site beside an interstitial Ir atom, at the boundary: it probably lies lower just beyond the searched zone, so it may not stay at the boundary.", "r²SCAN": -0.33, "PBEsol": -0.17, "RPBE": -0.28}, {"member": "Σ11 (113)[1-10] symmetric tilt boundary", "r²SCAN": -1.23, "PBEsol": -1.13, "RPBE": -1.2}, {"member": "Σ3 (112)[1-10] symmetric tilt boundary", "r²SCAN": -2.66, "PBEsol": -2.93, "RPBE": -2.51}, {"member": "Σ9 (221)[1-10] symmetric tilt boundary", "r²SCAN": -3.32, "PBEsol": -3.65, "RPBE": -3.12}, {"member": "Σ5 (001) twist boundary", "r²SCAN": -2.26, "PBEsol": -2.15, "RPBE": -2.12}, {"member": "Σ7 (321)[-111] symmetric tilt boundary", "r²SCAN": -2.5, "PBEsol": -2.79, "RPBE": -2.37}, {"member": "Σ9 (114)[1-10] symmetric tilt boundary", "r²SCAN": -3.5, "PBEsol": -3.85, "RPBE": -3.31}, {"member": "Σ5 (210)[001] symmetric tilt boundary", "r²SCAN": -3.03, "PBEsol": -3.26, "RPBE": -2.84}, {"member": "Σ5 (310)[001] symmetric tilt boundary", "r²SCAN": -3.47, "PBEsol": -3.63, "RPBE": -3.22}], "agreement": {"margin": 0.05, "all methods": {"on_each_member's_sign": {"agree": 9, "disagree": 0}, "on_each_pair's_order": {"agree": 34, "disagree": 0, "too_close_to_tell": 2}}, "PBEsol against r²SCAN": {"on_each_member's_sign": {"agree": 9, "disagree": 0}, "on_each_pair's_order": {"agree": 34, "disagree": 0, "too_close_to_tell": 2}, "mean_difference": -0.14, "mean_absolute_difference_as_percent_of_the_mean_size": 9.0, "mean_absolute_difference_in_changes_between_members_as_percent_of_their_mean_size": 19.3}, "RPBE against r²SCAN": {"on_each_member's_sign": {"agree": 9, "disagree": 0}, "on_each_pair's_order": {"agree": 35, "disagree": 0, "too_close_to_tell": 1}, "mean_difference": 0.148, "mean_absolute_difference_as_percent_of_the_mean_size": 6.0, "mean_absolute_difference_in_changes_between_members_as_percent_of_their_mean_size": 6.8}}}]}